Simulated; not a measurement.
{"formula": "KRaY(BO3)2", "space_group": "R3m", "property": "Bader charges", "method": {"name": "r²SCAN, with Bader's analysis of the density", "program": "our DFT code", "known_error": "In our tests on over 100 crystals, our DFT code's and VASP's mean charges of an element differed by 0.01 e in the median, and by about 0.3 e at most, in perchlorates, where our DFT code's match a calculation with all the electrons."}, "notes": ["A Bader charge is not an oxidation state: in a salt it's usually smaller, and in an alloy it also counts how the atoms share the space.", "Our own script averages the atoms' charges, and gives any maximum of the density on a bond between two like atoms of a non-metal or metalloid to those atoms.", "The values leave out spin–orbit coupling.", "The remaining notes are on the crystal's structure and ground state.", "Nearly all the compounds of Ra from which the hull is built are copies of like elements' compounds, so a missing competing phase is likelier than usual.", "The gap in r²SCAN is typically 20 to 30% too narrow, by our tests."], "structure": {"cell": {"a": 5.481, "c": 18.014}, "sites": [["K", "3a", 0, 0, 0], ["Ra", "3a", 0, 0, 0.4347], ["Y", "3a", 0, 0, 0.2273], ["B", "3a", 0, 0, 0.6371], ["B", "3a", 0, 0, 0.8173], ["O", "9b", 0.1455, 0.8545, 0.8169], ["O", "9b", 0.1875, 0.8125, 0.3033]], "relaxed_in": "r²SCAN", "starting_structure": "a guess, made by putting other elements into another crystal's structure, with its cell estimated from like compounds, by learned potentials and a fit to DFT's volumes"}, "values": {"mean_charges_e": {"K": 0.85, "Ra": 1.66, "Y": 2.28, "B": 2.4, "O": -1.6}, "mean_basin_volumes_Å3": {"K": 18.1, "Ra": 26.7, "Y": 12.3, "B": 1.6, "O": 16.0}}, "ground_state": {"method": "r²SCAN", "program": "our DFT code", "energy_above_hull_meV_per_atom": 0, "magnetic_order": "none"}, "run_times": {"this_property": ["Our DFT code, r²SCAN single point with Bader charges (11 atoms, 245 k-points): 54 s on 4 vCPUs (Intel Xeon)."]}}